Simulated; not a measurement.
{"series": "Core-level shifts of the host's atoms around a guest on a site of Ti next to an interstitial H in anatase TiO₂", "what_changes": "the guest and the charge, and with them at times the shape or the kind of site", "about": "These values are gathered from the members' own records, and the series may have further members that aren't given here. A pair of members is compared in the methods that have both. The methods disagree on it if two put it in opposite orders, each by more than any stated margin, and it's otherwise too close to tell if one is within that margin. Signs are counted likewise. A percentage is null where the mean size is within the margin. Agreement between methods doesn't show that they're right.", "quantities": [{"quantity": "the O 1s shift of any O that is bonded to H, or else of the defect's own O, or else of the one whose bonds it changes most, or if our count of bonds finds none, of the one within 5.5 Å that has the largest initial-state shift, against its own site in the perfect crystal (or, if it's on none, the mean of the sites), in eV", "methods_and_checks": ["Each is a ΔSCF shift in VASP, with a whole core hole, on r²SCAN's structure in a cell of 162 sites, and is positive for a higher binding energy. A small v is a vacancy. This method missed its lab check: r²SCAN's shifts of hosts' atoms were a mean 56% off those measured for the same bonds at surfaces, at interfaces and in films, mostly too large at charged defects and too small at neutral ones, and its shifts of guests were 89% off. That of Si–H in silicon had the wrong sign, and no metal's line was checked."], "members": [{"member": "Al_Ti–H_i(0)", "note": "The O is on or near a site of its own, 1.0 Å from the nearest part of the defect, and has 1 H at 0.98 Å, 1 Al at 1.96 Å and 2 Ti at 2.10 to 2.22 Å.", "r²SCAN": 1.8, "HSE06": 1.79, "PBEsol": 1.66}, {"member": "Mg_Ti–H_i(-1)", "note": "The O is on or near a site of its own, 1.0 Å from the nearest part of the defect, and has 1 H at 0.98 Å, 2 Ti at 2.07 to 2.08 Å and 1 Mg at 2.13 Å.", "r²SCAN": 1.47, "HSE06": 1.46, "PBEsol": 1.33}, {"member": "Y_Ti–H_i(0)", "note": "The O is on or near a site of its own, 1.0 Å from the nearest part of the defect, and has 1 H at 0.97 Å, 2 Ti at 2.15 to 2.16 Å and 1 Y at 2.29 Å.", "r²SCAN": 1.47, "HSE06": 1.48, "PBEsol": 1.34}], "agreement": {"margin": 0.1, "all methods": {"on_each_member's_sign": {"agree": 3, "disagree": 0}, "on_each_pair's_order": {"agree": 2, "disagree": 0, "too_close_to_tell": 1}}, "HSE06 against r²SCAN": {"on_each_member's_sign": {"agree": 3, "disagree": 0}, "on_each_pair's_order": {"agree": 2, "disagree": 0, "too_close_to_tell": 1}, "mean_difference": -0.00333, "mean_absolute_difference_as_percent_of_the_mean_size": 0.6, "mean_absolute_difference_in_changes_between_members_as_percent_of_their_mean_size": 6.1}, "PBEsol against r²SCAN": {"on_each_member's_sign": {"agree": 3, "disagree": 0}, "on_each_pair's_order": {"agree": 2, "disagree": 0, "too_close_to_tell": 1}, "mean_difference": -0.137, "mean_absolute_difference_as_percent_of_the_mean_size": 8.6, "mean_absolute_difference_in_changes_between_members_as_percent_of_their_mean_size": 3.0}}}]}